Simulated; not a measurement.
{"series": "Defects on a site of P in zinc-blende InP, at the charge 0", "what_changes": "the guest", "about": "These values are gathered from the members' own records, and the series may have further members that aren't given here. A pair of members is compared in the methods that have both. The methods disagree on it if two put it in opposite orders, each by more than any stated margin, and it's otherwise too close to tell if one is within that margin. Signs are counted likewise. A percentage is null where the mean size is within the margin. Agreement between methods doesn't show that they're right.", "quantities": [{"quantity": "the relaxation volume, in Å³", "methods_and_checks": ["Plane-wave PAW DFT, from supercells' stresses, with each method on its own lattice. Against measurements, and as a share of their mean size, HSE06 missed the volumes of 12 dopants in Si, Ge, GaAs and diamond by 20% on average, the pressure shifts of 16 levels in Si, Ge, GaAs and InP by 19%, and the traceless dipoles of 6 defects in Si and diamond by 26%, with every clear sign right. Most of those levels' shifts are largely the band's own. No other host was checked, and so no oxide or nitride."], "members": [{"member": "Ga on a site of P", "HSE06": 10.7, "DD-r²SCAN": 9.6, "r²SCAN": 8.7}, {"member": "Ge on a site of P", "HSE06": 7.9, "DD-r²SCAN": 7.2, "r²SCAN": 6.9}, {"member": "In on a site of P", "HSE06": 19.3, "DD-r²SCAN": 18.6, "r²SCAN": 18.8}, {"member": "N on a site of P", "HSE06": -25.6, "DD-r²SCAN": -25.2, "r²SCAN": -25.2}, {"member": "O on a site of P", "HSE06": -19.1, "DD-r²SCAN": -19.2, "r²SCAN": -19.0}, {"member": "Si on a site of P", "HSE06": 5.3, "DD-r²SCAN": 4.9, "r²SCAN": 4.5}], "agreement": {"margin": 0.7, "all methods": {"on_each_member's_sign": {"agree": 6, "disagree": 0}, "on_each_pair's_order": {"agree": 15, "disagree": 0}}, "DD-r²SCAN against HSE06": {"on_each_member's_sign": {"agree": 6, "disagree": 0}, "on_each_pair's_order": {"agree": 15, "disagree": 0}, "mean_difference": -0.433, "mean_absolute_difference_as_percent_of_the_mean_size": 3.9, "mean_absolute_difference_in_changes_between_members_as_percent_of_their_mean_size": 3.0}, "r²SCAN against HSE06": {"on_each_member's_sign": {"agree": 6, "disagree": 0}, "on_each_pair's_order": {"agree": 15, "disagree": 0}, "mean_difference": -0.633, "mean_absolute_difference_as_percent_of_the_mean_size": 5.5, "mean_absolute_difference_in_changes_between_members_as_percent_of_their_mean_size": 4.9}}}]}